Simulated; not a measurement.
{"material": "P6₃/mmc BN(0001) on P3₁21 BaZnO₂(10-10)", "family": "junctions of semiconductors and insulators", "design": {"substrate": "BaZnO2", "film": "BN", "fit": 1}, "method": "One abrupt interface between two stoichiometric slabs in vacuum, at 0 K, with the film strained to the substrate. Indices are on the axes of each space group's standard setting. Each crystal was relaxed beforehand in r²SCAN+rVV10 in VASP. The learned potential PET-MAD ranked its faces and endings, and with D3 chose the arrangement, and but for magnetic metals and some other magnets set the film's thinning and inner displacements and each slab's far face, which DFT holds as they are. r²SCAN+rVV10 in our DFT code (PAW, 480 eV, dipole correction) relaxed up to 6 Å on each side of the interface, and the same atoms of each slab alone, for up to three pairs of endings. The values are those of the pair with the highest work of separation less the cost of its two cuts, which is the potential's less what the bare slabs gain in DFT. Band edges are those of the unstrained bulk crystals in HSE06, plus any spin–orbit shift from r²SCAN in VASP, lined up by the atoms' potentials in each slab's middle, and followed to the interface along any field there.", "check_against_measurements": {"summary": "The valence offsets were compared with published measurements on 103 pairs, whatever face was measured, and the conduction offsets on 40, many of them derived from measured gaps. They were 0.91 and 0.93 eV off (root mean square). Half of the valence offsets were within 0.38 eV, but 19 missed by over 1 eV, and the worst by 3.9 eV. Sorted afterwards, those with a face that is said to be made neutral by a partly filled plane, or with a warning of a field, did no better than predicting no change, and those with a gap of over 6 eV were about 1.2 eV off. The work and the dipole are unchecked. About a fifth of the library was added after this comparison: most of its magnets, ordered alloys and semimetals, every crystal of over 24 atoms, and those with Pr, Nd or a noble gas.", "properties": {"valence offset": {"bar": "missed, with a mean error in a change of 0.92 eV, against a bar of 0.35 and 1.76 for predicting no change", "least_change_taken_as_resolved": "0.95 eV"}, "conduction offset": {"bar": "missed, with a mean error in a change of 0.70 eV, against a bar of 0.35 and 1.42 for predicting no change", "least_change_taken_as_resolved": "0.95 eV"}}}, "warnings": ["Nothing tests how far the two crystals would react in time, or whether this interface could be grown. Other faces, endings or oxygen contents can give very different values."], "substrate": {"formula": "BaZnO2", "space_group": "P3_121", "lattice_lengths_A": [5.863, 5.863, 6.701], "face": "(10-10)", "cells_in_the_ending": 1, "outer_planes_before_relaxing": "O, BaZn at 0.6 Å, O at 1.3 Å, BaO at 2.3 Å", "on_the_relaxed_bare_face": "each element's outermost atom lies at a depth of 0.0 Å for O, 0.3 Å for Ba and 0.6 Å for Zn", "hse06_gap_eV": 3.98, "r2scan_rvv10_gap_without_spin_orbit_coupling_eV": 2.82, "spin_orbit_coupling_included": true, "bare_ionisation_energy_eV": 5.36, "bare_electron_affinity_eV": 1.38}, "film": {"formula": "BN", "space_group": "P6_3/mmc", "lattice_lengths_A": [2.502, 2.502, 6.471], "face": "(0001)", "cells_in_the_ending": 1, "outer_planes_before_relaxing": "BN, BN at 3.2 Å", "on_the_relaxed_bare_face": "each element's outermost atom lies at a depth of 0.0 Å for N and 0.0 Å for B", "note": "The lattice lengths are the unstrained crystal's, and the bare levels the strained film's.", "hse06_gap_eV": 5.52, "r2scan_rvv10_gap_without_spin_orbit_coupling_eV": 4.72, "spin_orbit_coupling_included": false, "bare_ionisation_energy_eV": 6.86, "bare_electron_affinity_eV": 1.34}, "fit": "14 cells of BN(0001) on 2 of BaZnO₂(10-10), with [5-4-10] along [0001], in 78.6 Å² and 264 atoms; the film is strained by +2.2% and +1.2% in the plane and +0.5% along its normal", "values": {"valence_offset_eV": 0.38, "conduction_offset_eV": 1.91, "work_of_separation_J_per_m2": 0.59, "shortest_distance_across_A": 1.52, "interface_dipole_eV": 1.87, "alignment": "staggered (type II), with the lower conduction edge in BaZnO₂ and the higher valence edge in BN"}, "standard_errors": {"work_of_separation_J_per_m2": 0.02, "valence_offset_eV": 0.54, "conduction_offset_eV": 0.54, "interface_dipole_eV": 0.97, "shortest_distance_across_A": 0.01}, "definitions": {"valence_offset_eV": "The film's valence edge less the substrate's.", "conduction_offset_eV": "The film's conduction edge less the substrate's.", "work_of_separation_J_per_m2": "The energy to part the interface into two relaxed slabs, with the film still strained.", "shortest_distance_across_A": "The shortest distance between an atom of the substrate and one of the film.", "interface_dipole_eV": "How far joining raises the film's levels against the substrate's, from where a common vacuum level puts them.", "standard_errors": "Rough allowances for tied endings, a field in a slab, charge in r²SCAN's bands or a semimetal's gap on the k-mesh. They aren't statistical, and leave out the method's own error."}, "search": ["the learned potential PET-MAD, with D3's dispersion, relaxed 96 placings of 3 pairs of endings, and has a work of separation of 0.61 J/m² for this one", "BaZnO₂ ends, before relaxing and in one cell of its face, in O, BaZn at 0.6 Å, O at 1.3 Å, BaO at 2.3 Å", "BN ends, before relaxing and in one cell of its face, in BN, BN at 3.2 Å"], "other_endings": ["in the same DFT with BaZnO₂ ending in ZnO, ZnO at 0.8 Å, BaO at 1.3 Å, O at 2.3 Å, which ranks 0.01 J/m² behind: valence offset −0.70 eV, conduction offset +0.83 eV, dipole −0.08 eV and work of separation 0.55 J/m², with a bare ionisation energy of 6.23 eV for BaZnO₂ and B–O nearest across (its joined cell's furthest atom, of O, moved 0.73 Å)", "in the same DFT with BaZnO₂ ending in BaO, O at 1.1 Å, BaZn at 1.8 Å, O at 2.4 Å, which ranks 0.31 J/m² behind: valence offset −2.53 eV, conduction offset −0.99 eV, dipole +0.20 eV and work of separation 0.25 J/m², with a bare ionisation energy of 4.13 eV for BaZnO₂ and N–Ba nearest across (its joined cell's furthest atom, of Ba, moved 0.49 Å)", "another pair of endings ties with the first, in this ranking or in the potential's alone, so its values could have come first"], "bonding": "shortest distance across 1.52 Å (B–O, the film's atom first); contacts within 1.17 times their covalent radii and 0.7 Å of both atoms' shortest: B–O 2.5 per nm² at 1.52–1.53 Å, N–Ba 7.6 per nm² at 2.90–3.25 Å, B–Ba 7.6 per nm² at 2.93–3.29 Å", "structure": {"cell_A": [[0.0, 6.701, 0.0], [-11.726, 0.0, 0.0], [0.0, 0.0, 51.2]], "symbols": "O Ba Zn O O Zn Ba O O Ba Zn O O Ba Zn O O Zn Ba O O Ba Zn O O Ba Zn O O Zn Ba O O Ba Zn O O Ba Zn O O Zn Ba O O Ba Zn O O Ba Zn O O Zn Ba O O Ba Zn O O Ba Zn O O Zn Ba O O Ba Zn O O Ba Zn O O Zn Ba O O Ba Zn O O Ba Zn O O Zn Ba O O Ba Zn O B N B N B N B N B N B N B N B N B N B N B N B N B N B N B N B N B N B N B N B N B N B N B N B N B N B N B N B N B N B N B N B N B N B N B N B N B N B N B N B N B N B N B N B N B N B N B N B N B N B N B N B N B N B N B N B N B N B N B N B N B N B N B N B N B N B N B N B N B N B N B N B N B N B N B N B N B N B N B N B N B N B N B N B N", "substrate_atoms": 96, "positions_from_the_learned_potential_A": [[-1.63, 4.74, 6.59], [-5.0, 4.15, 6.55], [-4.77, 1.0, 7.52], [-0.45, 1.94, 7.25], [-3.45, 2.29, 8.01], [-1.8, 3.29, 7.82], [-1.9, 6.57, 8.22], [-4.56, 6.04, 8.33], [-0.91, 4.14, 9.46], [-5.02, 2.34, 10.15], [-5.42, 5.52, 10.02], [-0.73, 0.28, 10.71], [-4.54, 4.75, 11.56], [-1.92, 4.47, 11.8], [-1.72, 1.12, 12.15], [-3.44, 1.96, 12.19], [-0.51, 2.51, 12.98], [-4.65, 3.35, 13.02], [-4.85, 0.0, 13.37], [-1.6, 6.42, 13.61], [-3.75, 4.19, 14.49], [-2.03, 2.23, 15.13], [-2.43, 5.58, 15.13], [-3.75, 0.28, 15.76], [-1.6, 4.75, 16.64], [-4.85, 4.47, 16.88], [-4.65, 1.12, 17.23], [-0.51, 1.96, 17.27], [-3.44, 2.51, 18.06], [-1.72, 3.35, 18.1], [-1.92, 0.0, 18.45], [-4.54, 6.42, 18.69], [-0.82, 4.19, 19.57], [-4.96, 2.23, 20.2], [-5.36, 5.58, 20.2], [-0.79, 0.25, 20.85], [-4.62, 4.8, 21.83], [-1.95, 4.46, 21.92], [-1.77, 1.11, 22.23], [-3.5, 1.85, 22.26], [-0.45, 2.49, 22.99], [-4.56, 3.32, 23.18], [-4.95, 0.08, 23.7], [-1.57, 6.43, 23.72], [-3.21, 3.82, 24.44], [-1.71, 1.99, 25.28], [-2.51, 5.41, 25.04], [-3.48, 0.04, 25.94], [-7.5, 4.74, 6.59], [-10.86, 4.15, 6.55], [-10.63, 1.0, 7.52], [-6.31, 1.94, 7.25], [-9.31, 2.29, 8.01], [-7.67, 3.29, 7.82], [-7.77, 6.57, 8.22], [-10.42, 6.04, 8.33], [-6.78, 4.14, 9.46], [-10.88, 2.34, 10.15], [-11.28, 5.52, 10.02], [-6.6, 0.28, 10.71], [-10.4, 4.75, 11.56], [-7.78, 4.47, 11.8], [-7.58, 1.12, 12.15], [-9.3, 1.96, 12.19], [-6.37, 2.51, 12.98], [-10.51, 3.35, 13.02], [-10.71, 0.0, 13.37], [-7.47, 6.42, 13.61], [-9.61, 4.19, 14.49], [-7.89, 2.23, 15.13], [-8.29, 5.58, 15.13], [-9.61, 0.28, 15.76], [-7.47, 4.75, 16.64], [-10.71, 4.47, 16.88], [-10.51, 1.12, 17.23], [-6.37, 1.96, 17.27], [-9.3, 2.51, 18.06], [-7.58, 3.35, 18.1], [-7.78, 0.0, 18.45], [-10.4, 6.42, 18.69], [-6.68, 4.19, 19.57], [-10.82, 2.23, 20.2], [-11.22, 5.58, 20.2], [-6.7, 0.26, 20.92], [-10.35, 4.76, 21.66], [-7.73, 4.53, 22.03], [-7.55, 1.17, 22.36], [-9.23, 2.06, 22.4], [-6.29, 2.52, 23.22], [-10.51, 3.43, 23.15], [-10.77, 0.07, 23.32], [-7.54, 6.61, 23.98], [-9.46, 4.35, 24.49], [-8.0, 2.43, 25.23], [-8.78, 5.91, 25.3], [-9.96, 0.69, 25.84], [-4.82, 0.32, 44.65], [-5.94, 6.07, 44.65], [-5.95, 6.05, 41.29], [-4.83, 0.31, 41.29], [-4.83, 0.32, 37.9], [-5.95, 6.06, 37.9], [-5.95, 6.06, 34.65], [-4.83, 0.32, 34.65], [-4.82, 0.31, 31.27], [-5.94, 6.05, 31.27], [-5.94, 6.04, 27.93], [-4.87, 0.3, 27.92], [-6.49, 2.24, 44.65], [-7.61, 1.28, 44.65], [-7.62, 1.27, 41.29], [-6.51, 2.22, 41.29], [-6.51, 2.23, 37.9], [-7.62, 1.28, 37.9], [-7.62, 1.28, 34.65], [-6.51, 2.23, 34.65], [-6.5, 2.22, 31.28], [-7.61, 1.27, 31.27], [-7.64, 1.25, 28.0], [-6.51, 2.2, 28.0], [-5.66, 4.63, 44.65], [-6.77, 3.67, 44.65], [-6.79, 3.66, 41.29], [-5.67, 4.62, 41.29], [-5.67, 4.63, 37.9], [-6.79, 3.67, 37.9], [-6.79, 3.67, 34.65], [-5.67, 4.62, 34.65], [-5.66, 4.62, 31.27], [-6.78, 3.66, 31.27], [-6.77, 3.64, 28.0], [-5.66, 4.59, 27.9], [-9.01, 1.76, 44.65], [-10.12, 0.8, 44.65], [-10.14, 0.79, 41.29], [-9.02, 1.74, 41.29], [-9.02, 1.75, 37.9], [-10.14, 0.8, 37.9], [-10.14, 0.8, 34.65], [-9.02, 1.75, 34.65], [-9.01, 1.74, 31.26], [-10.13, 0.79, 31.27], [-10.11, 0.74, 27.34], [-9.0, 1.73, 27.89], [-8.17, 4.15, 44.65], [-9.29, 3.2, 44.65], [-9.3, 3.18, 41.29], [-8.18, 4.14, 41.29], [-8.18, 4.15, 37.9], [-9.3, 3.19, 37.9], [-9.3, 3.19, 34.65], [-8.18, 4.15, 34.65], [-8.18, 4.14, 31.27], [-9.29, 3.18, 31.27], [-9.3, 3.14, 27.98], [-8.17, 4.1, 27.98], [-7.33, 6.54, 44.65], [-8.45, 5.59, 44.65], [-8.46, 5.58, 41.29], [-7.34, 6.53, 41.29], [-7.34, 6.54, 37.9], [-8.46, 5.58, 37.9], [-8.46, 5.58, 34.65], [-7.34, 6.54, 34.65], [-7.34, 6.53, 31.28], [-8.46, 5.58, 31.27], [-8.48, 5.54, 27.96], [-7.36, 6.5, 27.94], [-11.52, 1.28, 44.65], [-0.91, 0.32, 44.65], [-0.92, 0.31, 41.29], [-11.53, 1.27, 41.29], [-11.53, 1.27, 37.9], [-0.92, 0.32, 37.9], [-0.92, 0.32, 34.65], [-11.53, 1.27, 34.65], [-11.53, 1.26, 31.27], [-0.92, 0.31, 31.27], [-0.92, 0.3, 27.89], [-11.55, 1.25, 27.74], [-10.68, 3.67, 44.65], [-0.07, 2.72, 44.65], [-0.08, 2.7, 41.29], [-10.69, 3.66, 41.29], [-10.69, 3.67, 37.9], [-0.09, 2.71, 37.9], [-0.09, 2.71, 34.65], [-10.69, 3.67, 34.65], [-10.69, 3.66, 31.27], [-0.08, 2.7, 31.27], [-0.07, 2.66, 27.94], [-10.69, 3.62, 27.94], [-9.84, 6.07, 44.65], [-10.96, 5.11, 44.65], [-10.97, 5.1, 41.29], [-9.86, 6.05, 41.29], [-9.86, 6.06, 37.9], [-10.97, 5.11, 37.9], [-10.97, 5.11, 34.65], [-9.86, 6.06, 34.65], [-9.85, 6.05, 31.26], [-10.97, 5.1, 31.27], [-10.96, 5.06, 27.88], [-9.85, 5.99, 27.84], [-2.31, 0.8, 44.65], [-3.42, 6.55, 44.65], [-3.44, 6.53, 41.29], [-2.32, 0.79, 41.29], [-2.32, 0.8, 37.9], [-3.44, 6.54, 37.9], [-3.44, 6.54, 34.65], [-2.32, 0.8, 34.65], [-2.31, 0.78, 31.26], [-3.43, 6.53, 31.28], [-3.45, 6.55, 27.43], [-2.29, 0.79, 27.95], [-1.47, 3.19, 44.65], [-2.59, 2.24, 44.65], [-2.6, 2.22, 41.29], [-1.48, 3.18, 41.29], [-1.48, 3.19, 37.9], [-2.6, 2.23, 37.9], [-2.6, 2.23, 34.65], [-1.48, 3.19, 34.65], [-1.47, 3.18, 31.27], [-2.59, 2.22, 31.27], [-2.59, 2.19, 28.07], [-1.47, 3.16, 28.01], [-0.63, 5.59, 44.65], [-1.75, 4.63, 44.65], [-1.76, 4.62, 41.29], [-0.64, 5.57, 41.29], [-0.64, 5.58, 37.9], [-1.76, 4.63, 37.9], [-1.76, 4.63, 34.65], [-0.64, 5.58, 34.65], [-0.64, 5.57, 31.27], [-1.76, 4.62, 31.27], [-1.77, 4.6, 27.91], [-0.64, 5.55, 27.84], [-3.98, 2.71, 44.65], [-5.1, 1.76, 44.65], [-5.11, 1.75, 41.29], [-3.99, 2.7, 41.29], [-3.99, 2.71, 37.9], [-5.11, 1.76, 37.9], [-5.11, 1.75, 34.65], [-3.99, 2.71, 34.65], [-3.98, 2.7, 31.26], [-5.1, 1.75, 31.28], [-5.11, 1.71, 27.99], [-3.99, 2.67, 27.99], [-3.14, 5.11, 44.65], [-4.26, 4.15, 44.65], [-4.27, 4.14, 41.29], [-3.16, 5.09, 41.29], [-3.16, 5.1, 37.9], [-4.27, 4.15, 37.9], [-4.27, 4.15, 34.65], [-3.16, 5.1, 34.65], [-3.15, 5.1, 31.27], [-4.27, 4.14, 31.27], [-4.25, 4.12, 27.9], [-3.14, 5.05, 27.78]], "relaxed_positions_A": [[-1.63, 4.74, 6.59], [-5.0, 4.15, 6.55], [-4.77, 1.0, 7.52], [-0.45, 1.94, 7.25], [-3.45, 2.29, 8.01], [-1.8, 3.29, 7.82], [-1.9, 6.57, 8.22], [-4.56, 6.04, 8.33], [-0.91, 4.14, 9.46], [-5.02, 2.34, 10.15], [-5.42, 5.52, 10.02], [-0.73, 0.28, 10.71], [-4.54, 4.75, 11.56], [-1.92, 4.47, 11.8], [-1.72, 1.12, 12.15], [-3.44, 1.96, 12.19], [-0.51, 2.51, 12.98], [-4.65, 3.35, 13.02], [-4.85, 0.0, 13.37], [-1.6, 6.42, 13.61], [-3.75, 4.19, 14.49], [-2.03, 2.23, 15.13], [-2.43, 5.58, 15.13], [-3.75, 0.28, 15.76], [-1.6, 4.75, 16.64], [-4.85, 4.47, 16.88], [-4.65, 1.12, 17.23], [-0.51, 1.96, 17.27], [-3.44, 2.51, 18.06], [-1.72, 3.35, 18.1], [-1.92, 0.0, 18.45], [-4.54, 6.42, 18.69], [-0.82, 4.19, 19.57], [-4.96, 2.23, 20.2], [-5.36, 5.58, 20.2], [-0.79, 0.27, 20.82], [-4.6, 4.78, 21.8], [-1.93, 4.44, 21.95], [-1.77, 1.09, 22.24], [-3.5, 1.82, 22.26], [-0.43, 2.47, 22.98], [-4.55, 3.3, 23.18], [-4.93, 0.06, 23.67], [-1.56, 6.4, 23.72], [-3.19, 3.82, 24.41], [-1.68, 1.96, 25.28], [-2.53, 5.4, 25.09], [-3.47, 0.08, 25.93], [-7.5, 4.74, 6.59], [-10.86, 4.15, 6.55], [-10.63, 1.0, 7.52], [-6.31, 1.94, 7.25], [-9.31, 2.29, 8.01], [-7.67, 3.29, 7.82], [-7.77, 6.57, 8.22], [-10.42, 6.04, 8.33], [-6.78, 4.14, 9.46], [-10.88, 2.34, 10.15], [-11.28, 5.52, 10.02], [-6.6, 0.28, 10.71], [-10.4, 4.75, 11.56], [-7.78, 4.47, 11.8], [-7.58, 1.12, 12.15], [-9.3, 1.96, 12.19], [-6.37, 2.51, 12.98], [-10.51, 3.35, 13.02], [-10.71, 0.0, 13.37], [-7.47, 6.42, 13.61], [-9.61, 4.19, 14.49], [-7.89, 2.23, 15.13], [-8.29, 5.58, 15.13], [-9.61, 0.28, 15.76], [-7.47, 4.75, 16.64], [-10.71, 4.47, 16.88], [-10.51, 1.12, 17.23], [-6.37, 1.96, 17.27], [-9.3, 2.51, 18.06], [-7.58, 3.35, 18.1], [-7.78, 0.0, 18.45], [-10.4, 6.42, 18.69], [-6.68, 4.19, 19.57], [-10.82, 2.23, 20.2], [-11.22, 5.58, 20.2], [-6.69, 0.26, 20.91], [-10.35, 4.75, 21.67], [-7.73, 4.53, 22.05], [-7.55, 1.16, 22.37], [-9.23, 2.05, 22.37], [-6.29, 2.52, 23.2], [-10.5, 3.42, 23.16], [-10.76, 0.07, 23.33], [-7.55, 6.58, 23.99], [-9.45, 4.33, 24.49], [-7.97, 2.4, 25.24], [-8.8, 5.91, 25.33], [-9.95, 0.72, 25.83], [-4.81, 0.3, 44.44], [-5.92, 6.05, 44.44], [-5.93, 6.04, 41.08], [-4.82, 0.29, 41.08], [-4.82, 0.3, 37.69], [-5.94, 6.05, 37.69], [-5.93, 6.04, 34.43], [-4.82, 0.3, 34.43], [-4.82, 0.32, 31.17], [-5.94, 6.06, 31.18], [-5.91, 6.07, 27.94], [-4.84, 0.32, 27.93], [-6.48, 2.22, 44.44], [-7.6, 1.26, 44.44], [-7.61, 1.25, 41.08], [-6.49, 2.2, 41.08], [-6.49, 2.21, 37.69], [-7.61, 1.26, 37.69], [-7.61, 1.26, 34.43], [-6.49, 2.21, 34.43], [-6.5, 2.23, 31.19], [-7.62, 1.27, 31.18], [-7.61, 1.27, 28.01], [-6.48, 2.23, 28.0], [-5.64, 4.61, 44.44], [-6.76, 3.66, 44.44], [-6.77, 3.64, 41.08], [-5.65, 4.6, 41.08], [-5.65, 4.61, 37.69], [-6.77, 3.65, 37.69], [-6.77, 3.65, 34.43], [-5.65, 4.61, 34.43], [-5.66, 4.62, 31.18], [-6.78, 3.67, 31.18], [-6.74, 3.67, 28.02], [-5.64, 4.62, 27.9], [-8.99, 1.74, 44.44], [-10.11, 0.78, 44.44], [-10.12, 0.77, 41.08], [-9.0, 1.73, 41.08], [-9.0, 1.74, 37.69], [-10.12, 0.78, 37.69], [-10.12, 0.78, 34.43], [-9.0, 1.74, 34.43], [-9.01, 1.75, 31.17], [-10.13, 0.8, 31.17], [-10.09, 0.77, 27.35], [-8.97, 1.75, 27.88], [-8.16, 4.13, 44.44], [-9.27, 3.18, 44.44], [-9.28, 3.16, 41.08], [-8.17, 4.12, 41.08], [-8.17, 4.13, 37.69], [-9.29, 3.17, 37.69], [-9.28, 3.17, 34.43], [-8.17, 4.13, 34.43], [-8.17, 4.15, 31.18], [-9.29, 3.19, 31.17], [-9.27, 3.16, 27.99], [-8.15, 4.13, 27.98], [-7.32, 6.53, 44.44], [-8.44, 5.57, 44.44], [-8.45, 5.56, 41.08], [-7.33, 6.51, 41.08], [-7.33, 6.52, 37.69], [-8.45, 5.57, 37.69], [-8.45, 5.57, 34.43], [-7.33, 6.52, 34.43], [-7.33, 6.54, 31.18], [-8.45, 5.58, 31.17], [-8.45, 5.57, 27.96], [-7.33, 6.53, 27.94], [-11.51, 1.26, 44.44], [-0.9, 0.31, 44.44], [-0.91, 0.29, 41.08], [-11.52, 1.25, 41.08], [-11.52, 1.26, 37.69], [-0.91, 0.3, 37.69], [-0.91, 0.3, 34.43], [-11.52, 1.26, 34.43], [-11.52, 1.27, 31.17], [-0.92, 0.32, 31.16], [-0.9, 0.32, 27.88], [-11.52, 1.27, 27.74], [-10.67, 3.65, 44.44], [-0.06, 2.7, 44.44], [-0.07, 2.69, 41.08], [-10.68, 3.64, 41.08], [-10.68, 3.65, 37.69], [-0.07, 2.69, 37.69], [-0.07, 2.69, 34.43], [-10.68, 3.65, 34.43], [-10.69, 3.67, 31.17], [-0.08, 2.71, 31.17], [-0.05, 2.68, 27.94], [-10.66, 3.65, 27.94], [-9.83, 6.05, 44.44], [-10.95, 5.09, 44.44], [-10.96, 5.08, 41.08], [-9.84, 6.03, 41.08], [-9.84, 6.04, 37.69], [-10.96, 5.09, 37.69], [-10.96, 5.09, 34.43], [-9.84, 6.04, 34.43], [-9.85, 6.06, 31.16], [-10.97, 5.1, 31.16], [-10.94, 5.08, 27.87], [-9.82, 6.01, 27.81], [-2.29, 0.78, 44.44], [-3.41, 6.53, 44.44], [-3.42, 6.51, 41.08], [-2.3, 0.77, 41.08], [-2.3, 0.78, 37.69], [-3.42, 6.52, 37.69], [-3.42, 6.52, 34.43], [-2.3, 0.78, 34.43], [-2.31, 0.79, 31.17], [-3.43, 6.54, 31.18], [-3.44, 6.58, 27.43], [-2.27, 0.81, 27.95], [-1.46, 3.18, 44.44], [-2.57, 2.22, 44.44], [-2.58, 2.21, 41.08], [-1.47, 3.16, 41.08], [-1.47, 3.17, 37.69], [-2.58, 2.22, 37.69], [-2.58, 2.22, 34.43], [-1.47, 3.17, 34.43], [-1.47, 3.19, 31.17], [-2.59, 2.23, 31.17], [-2.57, 2.21, 28.06], [-1.45, 3.18, 28.0], [-0.62, 5.57, 44.44], [-1.74, 4.61, 44.44], [-1.75, 4.6, 41.08], [-0.63, 5.56, 41.08], [-0.63, 5.56, 37.69], [-1.75, 4.61, 37.69], [-1.75, 4.61, 34.43], [-0.63, 5.56, 34.43], [-0.64, 5.59, 31.17], [-1.75, 4.63, 31.16], [-1.74, 4.62, 27.89], [-0.61, 5.57, 27.81], [-3.97, 2.7, 44.44], [-5.09, 1.74, 44.44], [-5.1, 1.73, 41.08], [-3.98, 2.68, 41.08], [-3.98, 2.69, 37.69], [-5.1, 1.74, 37.69], [-5.1, 1.74, 34.43], [-3.98, 2.69, 34.43], [-3.98, 2.71, 31.18], [-5.1, 1.76, 31.18], [-5.08, 1.73, 27.99], [-3.96, 2.7, 27.98], [-3.13, 5.09, 44.44], [-4.25, 4.14, 44.44], [-4.26, 4.12, 41.08], [-3.14, 5.08, 41.08], [-3.14, 5.09, 37.69], [-4.26, 4.13, 37.69], [-4.26, 4.13, 34.43], [-3.14, 5.09, 34.43], [-3.15, 5.1, 31.17], [-4.27, 4.15, 31.18], [-4.23, 4.14, 27.89], [-3.12, 5.08, 27.76]], "largest_force_eV_per_A": 0.141}, "run_times": ["structure search with the learned potential PET-MAD and D3 (264 atoms): 1,155 s on 16 vCPUs (AMD EPYC).", "r²SCAN+rVV10 potentials and edges of a bulk crystal in our DFT code, 2 runs (4 to 12 atoms): 3 to 10 s each on 16 vCPUs (AMD EPYC, Intel Xeon).", "HSE06 band edges of a bulk crystal in our DFT code, 2 runs (4 to 12 atoms): 4 to 13 s each on 16 vCPUs (AMD EPYC).", "r²SCAN+rVV10 relaxation of a slab in our DFT code, 7 runs (96 to 264 atoms): 42 to 1,598 s each on 16 vCPUs (AMD EPYC, Intel Xeon).", "r²SCAN+rVV10 single point of a slab in our DFT code, 7 runs (96 to 264 atoms): 40 to 182 s each on 16 vCPUs (AMD EPYC, Intel Xeon)."]}